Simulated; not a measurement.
{"formula": "MgAl4S7", "space_group": "Pmn2_1", "property": "Bader charges", "method": {"name": "r²SCAN, with Bader's analysis of the density", "program": "our DFT code", "known_error": "In our tests on over 100 crystals, our DFT code's and VASP's mean charges of an element differed by 0.01 e in the median, and by about 0.3 e at most, in perchlorates, where our DFT code's match a calculation with all the electrons."}, "notes": ["A Bader charge is not an oxidation state: in a salt it's usually smaller, and in an alloy it also counts how the atoms share the space.", "Our own script averages the atoms' charges, and gives any maximum of the density on a bond between two like atoms of a non-metal or metalloid to those atoms.", "The remaining notes are on the crystal's structure and ground state.", "The gap in r²SCAN is typically 20 to 30% too narrow, by our tests."], "values": {"mean_charges_e": {"Mg": 1.7, "Al": 2.35, "S": -1.58}, "mean_basin_volumes_Å3": {"Mg": 7.5, "Al": 5.3, "S": 35.0}}, "structure": {"cell": {"a": 15.02, "b": 6.208, "c": 6.127}, "sites": [["Mg", "2a", 0, 0.0545, 0], ["Al", "4b", 0.1195, 0.6416, 0.1253], ["Al", "4b", 0.2465, 0.8507, 0.637], ["S", "2a", 0, 0.7845, 0.2869], ["S", "4b", 0.1146, 0.7602, 0.7809], ["S", "4b", 0.1187, 0.2899, 0.2061], ["S", "4b", 0.2436, 0.8026, 0.2633]], "relaxed_in": "r²SCAN", "starting_structure": "a guess, made by putting other elements into another crystal's structure, and relaxing or resizing it with learned potentials"}, "ground_state": {"method": "r²SCAN", "program": "our DFT code", "energy_above_hull_meV_per_atom": 83, "magnetic_order": "none"}, "notes_on_the_results": {"notes": ["The basins leave out 4% of the cell, where the density is under 0.001 electrons per bohr³."]}, "run_times": {"this_property": ["Our DFT code, r²SCAN single point with Bader charges (24 atoms, 72 k-points): 19 s on 16 vCPUs (AMD EPYC)."]}}